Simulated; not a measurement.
{"material": "AlN with Sc on 58.3% of the cation sites, stress-free", "wanted": "its permittivity, stiffness and piezoelectric constants", "series": ["AlN with n Sc on cation sites, in a cell of 48 formula units, stress-free: the number n changes"], "method": "Plane-wave PAW DFT, at 0 K, in a neutral periodic cell of 48 formula units, Sc28Al20N48, with a smooth cutoff centred at 570 eV. Structures were searched with the learned potential PET-MAD, and relaxed on the forces of r²SCAN+rVV10. The cations are in one fixed quasi-random arrangement. The cell's a and c are relaxed, and it keeps its hexagonal shape.", "phases": {"wurtzite": {"not_found": "It flattened into the non-polar layered structure. It ended with a mean buckling of 0.06 Å, 20 columns flat, and its atoms 0.11 Å rms sideways from their sites."}}, "run_times": ["one phase's search with PET-MAD, and its r²SCAN+rVV10 relaxations (96 atoms): 315 s on 4 vCPUs (AMD EPYC).", "one phase's search with PET-MAD, and its r²SCAN+rVV10 relaxations (96 atoms): 226 s on 8 vCPUs (AMD EPYC)."]}